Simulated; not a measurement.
{"film": "amorphous In–Ga–Zn oxide (In:Ga:Zn = 5:1:3)", "defect": "an added H₂ molecule", "series": "H₂ molecules in amorphous In–Ga–Zn oxide (In:Ga:Zn = 5:1:3), from site to site", "method": "Plane-wave PAW DFT in our DFT code, at the one k-point (¼, ¼, ¼) and at the film's own fixed lattice. r²SCAN found the structures, with the middle of a smooth cutoff at 330 eV in the searches and then at 540 eV. HSE06, DD-PBE0 and HISS are single points at those structures, at 510 eV. DD-PBE0 has 1/ε∞ = 0.255 of exact exchange, by the film's calculated ε∞, and HISS is a double range-separated hybrid. An even number of electrons was relaxed without spin, and then tested for a lower magnetic state in r²SCAN, but in the hybrids only at saddles with a narrow gap. \"HSE06, relaxed\" is no single point, but has each structure converged again in HSE06. At each charge DFT relaxed starting structures about the site, and for a full shell that stayed there a learned potential proposed more. The lowest form at the site was taken, which needn't be the lowest in the cell. Where hops were searched, it then settled, step by step, into any lower minimum that it reaches with its electrons kept, either over less than 0.2 eV or, if that minimum is no hop away, by a way no higher than its lowest hop. Values are for the settled form unless they say otherwise. Only intact H₂ was searched, and a split pair may lie lower. Its turning is treated as a harmonic vibration, which is crude in a wide void. A hop moves an O or H by over 1.5 Å to another site, or changes what an H is bonded to. It keeps any trapped electrons at every minimum and saddle on its way, and in r²SCAN has a barrier back of at least 0.15 eV. Its barrier is r²SCAN's highest saddle over the start, with no zero-point energy or correction for images. Where it has several, those within 0.1 eV of that one were tested too, and some lower ones, as where its prefactor is large. Its rate adds the waiting time over any of them that lengthens the wait by a quarter or more in some method. An untested one may still be the slowest. A rate is along that one way, and counts no time in any minimum but the start. A hop's end may fall further. A single hop may be undone, so these aren't the activation energies of diffusion. Climbing-image nudged elastic bands (NEBs) ran towards the likeliest neighbouring minima. A saddle was sought at each hump, and any that converged was relaxed down both sides, until saddles, or NEBs with no hump, joined the two ends, or a few rounds had run. The lowest hops found are given, with each sort of end in turn. Rates are from harmonic transition-state theory with quantum modes and no thermal expansion, times Skodje and Truhlar's tunnelling factor for a parabolic barrier. A prefactor is one saddle's rate divided by exp(−barrier/kT), so it includes the zero-point energy, which the barrier leaves out. Every method's rate has r²SCAN's prefactor, in which any other mode within 15 cm⁻¹ of zero counts as 15. The modes are the whole cell's, at the lower cutoff. Structures and charges are r²SCAN's. In, Ga and Zn count as bonded to O within 2.65, 2.35 and 2.5 Å, and to H within 2.45, 2.2 and 2.25. A bond to O is broken or made if it passes that by 0.15 Å on both sides. Coordinates are in Å from the O, the vacant site, the H or the middle of two H.", "film's_making": "The film is modelled by 6 cubic, periodic and stoichiometric cells of 168 atoms, with no surface and no hydrogen of their own. A learned potential cooled each from a melt, at 10 K/ps from 1,900 to 700 K, at no pressure. 2 more of this film's cells were dropped for beginning to crystallise. r²SCAN relaxed the cells to zero pressure, though a cube keeps a shear stress of about 1 GPa, and aged them: it put a vacancy (neutral, and +2) or a proton at each O, or a hydride beside each metal atom, relaxed, undid that and relaxed again, and kept any form that was over 0.04 eV lower with no O–O or metal–metal bond. A wider search can still find lower ones. A sputtered or ALD film isn't made so, and its structure may differ.", "known_errors": "At 34 sites r²SCAN's search was repeated with twice the effort and another seed. Of their 50 lowest barriers, 37 stayed within 0.05 eV. The rest moved by a median of 24%, and three several-fold, mostly as the defect began in another form. At the full cutoff and with opposite finite differences, 12 hops' r²SCAN prefactors moved by 0.08 of a decade (root mean square; 20%), but the harmonic approximation itself wasn't tested. Converged again in cells eight times as large, in r²SCAN at the lower cutoff, 61 barriers moved by 0.10 eV (root mean square; 12% of their mean), and most where the defect rearranges the film widely. Nine more had saddles whose filled level lay over r²SCAN's conduction edge or within 0.3 eV of it, and at least four of those ionised. Even with their electrons kept at the defect, the nine fell by 25% on average (17% in HSE06 at those structures), and two by over 75%. At the same structures, 31 r²SCAN barriers differed in VASP by 0.05 eV (root mean square; 6%). Against the RPA at the same structures, 36 barriers of defects with H were on average 12% lower in r²SCAN, and 7 to 8% in HSE06 and DD-PBE0, while HISS's scattered by 12%. For 24 of bare vacancies, the root mean square difference was 5% in HSE06 and DD-PBE0, 10% in r²SCAN and 14% in HISS.", "lab_check": "We found no measured barrier or rate that is known to be this defect's, so these values are unchecked. Models of films' anneals and transistors' drift that were built on like calculations have missed their tests against measurements.", "cell": {"atoms": "In40 Ga8 Zn24 O96", "side_Å": 12.97, "film's_density_g/cm³": 6.31}, "site": "cell 5, site 77, an O that was chosen beside its cell's widest void", "charges": [{"charge": "0", "start": {"hydrogen_is": "H₂", "hydrogen": [{"nearest_O_Å": 2.365, "other_H_Å": 0.749, "Bader_charge_e": 0.03}, {"nearest_O_Å": 2.711, "other_H_Å": 0.749, "Bader_charge_e": -0.05}]}, "search": "33 relaxations at neighbouring places, 27 NEBs and 31 saddles", "hops": [{"hop": "from H₂ to one H on metal and a hydroxyl", "saddles_on_the_way": 1, "H_moves_Å": [2.17, 1.06], "film's_change": {"furthest_move": "Zn by 1.43 Å", "move_over_0.5_Å": "2 Zn, 2 O and 1 In", "bonds_broken": "2 In–O and 4 Zn–O", "bonds_made": "1 In–O and 2 Zn–O"}, "saddle": {"its_unstable_mode_moves_most": "H", "hydrogen": [{"nearest_O_Å": 1.301, "next_O_Å": 2.28, "between_those_O_Å": 2.65, "nearest_O's_metals": "Zn at 1.97 Å (5 O), In at 2.07 Å (6 O), In at 2.26 Å (6 O)", "other_H_Å": 0.965, "Bader_charge_e": 0.39}, {"nearest_O_Å": 2.262, "its_metals": "Zn at 1.86 Å (4 O)", "other_H_Å": 0.965, "Bader_charge_e": -0.4}], "atoms_within_3.5_Å_of_the_moving_H_xyz": "H 0.00 0.00 0.00; H -0.79 0.11 -0.55; O 1.13 -0.04 0.64; O -1.05 0.85 1.84; Zn -2.24 -0.24 0.55; Zn 1.00 1.67 1.61; In 2.38 -0.10 -1.02; O 1.11 -1.98 -1.37; O 1.35 1.40 -2.08; O -1.77 -2.22 0.49; In 0.04 -3.16 0.08; O 0.46 3.17 0.42; In 2.30 -1.17 2.21; Ga 0.80 3.05 -1.41", "imaginary_wavenumber_cm⁻¹": 902}, "end": {"hydrogen_is": "one H on metal and a hydroxyl", "hydrogen": [{"nearest_O_Å": 0.997, "next_O_Å": 1.55, "between_those_O_Å": 2.52, "nearest_O's_metals": "In at 2.11 Å (6 O), In at 2.18 Å (6 O)", "other_H_Å": 2.79, "Bader_charge_e": 0.63}, {"nearest_O_Å": 2.762, "its_metals": "Zn at 1.58 Å (3 O), In at 2.20 Å (4 O)", "other_H_Å": 2.79, "Bader_charge_e": -0.43}]}, "end_over_the_start_eV": {"r²SCAN": -0.42, "HSE06": -0.52, "DD-PBE0": -0.52, "HISS": -0.56, "HSE06, relaxed": -0.48}, "barrier_eV": {"r²SCAN": 0.68, "HSE06": 0.68, "DD-PBE0": 0.69, "HISS": 0.77, "HSE06, relaxed": 0.67}, "barrier's_range_across_methods": {"eV": 0.09, "percent_of_their_mean": 14}, "zero-point_change_eV": -0.01, "rates": {"100 °C": {"prefactor_THz": 15.0, "log10_of_the_rate_per_second": {"r²SCAN": 4.0, "HSE06": 3.9, "DD-PBE0": 3.9, "HISS": 2.8, "HSE06, relaxed": 4.1}, "range_in_decades": 1.3, "H's_rate_over_D's": 2.8}, "250 °C": {"prefactor_THz": 7.2, "log10_of_the_rate_per_second": {"r²SCAN": 6.3, "HSE06": 6.3, "DD-PBE0": 6.2, "HISS": 5.5, "HSE06, relaxed": 6.4}, "range_in_decades": 0.9, "H's_rate_over_D's": 2.4}, "400 °C": {"prefactor_THz": 4.6, "log10_of_the_rate_per_second": {"r²SCAN": 7.6, "HSE06": 7.5, "DD-PBE0": 7.5, "HISS": 6.9, "HSE06, relaxed": 7.6}, "range_in_decades": 0.7, "H's_rate_over_D's": 2.1}}}, {"hop": "from H₂ to one H on metal and a hydroxyl", "saddles_on_the_way": 1, "H_moves_Å": [1.97, 1.39], "film's_change": {"furthest_move": "O by 0.61 Å", "move_over_0.5_Å": "1 O and 1 Zn", "bonds_broken": "1 In–O", "bonds_made": "1 Zn–O"}, "saddle": {"its_unstable_mode_moves_most": "H", "hydrogen": [{"nearest_O_Å": 1.317, "next_O_Å": 2.5, "between_those_O_Å": 2.65, "nearest_O's_metals": "Zn at 2.02 Å (5 O), In at 2.05 Å (4 O), In at 2.12 Å (6 O)", "its_metals": "Zn at 2.04 Å (4 O)", "other_H_Å": 0.945, "Bader_charge_e": 0.37}, {"nearest_O_Å": 2.241, "its_metals": "Zn at 1.80 Å (4 O)", "other_H_Å": 0.945, "Bader_charge_e": -0.37}], "atoms_within_3.5_Å_of_the_moving_H_xyz": "H 0.00 0.00 0.00; H -0.38 -0.17 -0.85; O 0.27 0.49 1.19; Zn -1.78 -0.99 -0.07; In -1.21 1.90 0.99; O 2.41 -0.66 0.14; Zn 2.17 1.11 0.88; O -0.81 -2.79 -0.24; O -2.82 0.69 0.57; In 0.40 -0.50 3.06; O 1.65 2.65 -0.31", "imaginary_wavenumber_cm⁻¹": 855}, "end": {"hydrogen_is": "one H on metal and a hydroxyl", "hydrogen": [{"nearest_O_Å": 1.049, "next_O_Å": 1.46, "between_those_O_Å": 2.48, "nearest_O's_metals": "Zn at 2.06 Å (5 O), In at 2.20 Å (6 O), In at 2.20 Å (5 O)", "other_H_Å": 3.01, "Bader_charge_e": 0.64}, {"nearest_O_Å": 2.672, "its_metals": "Zn at 1.80 Å (4 O), In at 1.94 Å (5 O)", "other_H_Å": 3.01, "Bader_charge_e": -0.47}]}, "end_over_the_start_eV": {"r²SCAN": -0.66, "HSE06": -0.72, "DD-PBE0": -0.73, "HISS": -0.71, "HSE06, relaxed": -0.68}, "barrier_eV": {"r²SCAN": 0.75, "HSE06": 0.74, "DD-PBE0": 0.74, "HISS": 0.76, "HSE06, relaxed": 0.79}, "barrier's_range_across_methods": {"eV": 0.04, "percent_of_their_mean": 6}, "zero-point_change_eV": 0.02, "rates": {"100 °C": {"prefactor_THz": 0.66, "log10_of_the_rate_per_second": {"r²SCAN": 1.7, "HSE06": 1.8, "DD-PBE0": 1.8, "HISS": 1.5, "HSE06, relaxed": 1.2}, "range_in_decades": 0.6, "H's_rate_over_D's": 2.5}, "250 °C": {"prefactor_THz": 0.39, "log10_of_the_rate_per_second": {"r²SCAN": 4.4, "HSE06": 4.4, "DD-PBE0": 4.4, "HISS": 4.3, "HSE06, relaxed": 4.0}, "range_in_decades": 0.4, "H's_rate_over_D's": 2.2}, "400 °C": {"prefactor_THz": 0.28, "log10_of_the_rate_per_second": {"r²SCAN": 5.9, "HSE06": 5.9, "DD-PBE0": 5.9, "HISS": 5.7, "HSE06, relaxed": 5.5}, "range_in_decades": 0.3, "H's_rate_over_D's": 2.1}}}, {"hop": "H₂ moves to another place", "saddles_on_the_way": 1, "H_moves_Å": [6.58, 5.22], "film's_change": {"furthest_move": "O by 0.26 Å"}, "saddle": {"its_unstable_mode_moves_most": "H", "hydrogen": [{"nearest_O_Å": 1.979, "its_metals": "Zn at 2.03 Å (4 O)", "other_H_Å": 0.75, "Bader_charge_e": -0.01}, {"nearest_O_Å": 1.98, "its_metals": "Zn at 2.23 Å (4 O)", "other_H_Å": 0.75, "Bader_charge_e": 0.0}], "atoms_within_3.5_Å_of_the_moving_H_xyz": "H 0.00 0.00 0.00; H -0.62 -0.18 -0.38; O 1.08 1.12 -1.23; O -0.47 -1.92 1.01; Zn -1.82 -0.19 1.27; Zn 1.09 -0.89 -1.76; Zn -0.62 2.07 -0.79; O -1.75 1.72 0.86; O -2.53 -0.68 -0.51; O 2.63 -1.23 -0.43; In 1.48 -2.54 0.82; O -0.05 -2.38 -2.04; In -1.76 -2.50 -0.94; In 3.10 1.07 -0.32", "imaginary_wavenumber_cm⁻¹": 262}, "end": {"hydrogen_is": "H₂", "hydrogen": [{"nearest_O_Å": 2.157, "other_H_Å": 0.748, "Bader_charge_e": 0.01}, {"nearest_O_Å": 2.276, "other_H_Å": 0.748, "Bader_charge_e": -0.04}]}, "end_over_the_start_eV": {"r²SCAN": 0.49, "HSE06": 0.5, "DD-PBE0": 0.5, "HISS": 0.52, "HSE06, relaxed": 0.52}, "barrier_eV": {"r²SCAN": 1.49, "HSE06": 1.4, "DD-PBE0": 1.4, "HISS": 1.36, "HSE06, relaxed": 1.4}, "barrier's_range_across_methods": {"eV": 0.13, "percent_of_their_mean": 9}, "zero-point_change_eV": 0.09, "rates": {"100 °C": {"prefactor_THz": 0.09, "log10_of_the_rate_per_second": {"r²SCAN": -9.2, "HSE06": -8.0, "DD-PBE0": -7.9, "HISS": -7.4, "HSE06, relaxed": -7.9}, "range_in_decades": 1.8, "H's_rate_over_D's": 0.9}, "250 °C": {"prefactor_THz": 0.14, "log10_of_the_rate_per_second": {"r²SCAN": -3.2, "HSE06": -2.4, "DD-PBE0": -2.3, "HISS": -1.9, "HSE06, relaxed": -2.3}, "range_in_decades": 1.3, "H's_rate_over_D's": 1.1}, "400 °C": {"prefactor_THz": 0.17, "log10_of_the_rate_per_second": {"r²SCAN": 0.1, "HSE06": 0.7, "DD-PBE0": 0.8, "HISS": 1.1, "HSE06, relaxed": 0.8}, "range_in_decades": 1.0, "H's_rate_over_D's": 1.2}}}]}], "note_on_the_runs": "A run of rough relaxations has up to four, with the time of all and the steps of the longest.", "run_times": ["rough r²SCAN relaxations of a search, in our DFT code, 9 runs (170 atoms): 78 to 508 s each on 8 vCPUs (AMD EPYC).", "rough r²SCAN bands, with their saddles and descents, in our DFT code, 27 runs (170 atoms): 167 to 4,146 s each on 8 vCPUs (AMD EPYC, Intel Xeon).", "r²SCAN saddle search and single point, in our DFT code, 3 runs (170 atoms): 301 to 378 s each on 8 vCPUs (AMD EPYC).", "single points in HSE06, DD-PBE0, HISS, with the search for lower states, in our DFT code, 6 runs (170 atoms): 44 to 70 s each on one H200.", "HSE06 saddle search and single point, in our DFT code, 3 runs (170 atoms): 27 to 46 s each on one H200.", "r²SCAN relaxation and single point, in our DFT code, 3 runs (170 atoms): 263 to 313 s each on 8 vCPUs (AMD EPYC).", "HSE06 relaxation and single point, in our DFT code, 3 runs (170 atoms): 32 to 33 s each on one H200.", "the whole cell's rough r²SCAN force constants, by finite differences, in our DFT code, 4 runs (170 atoms): 181 to 207 s each on one H200."]}